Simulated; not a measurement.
{"title": "F dissolved in Zr, between its sites and at its vacancies", "series": ["F in elemental metals, at vacancies", "F in elemental metals, between the sites", "Light impurities in Zr, at vacancies", "Light impurities in Zr, between the sites"], "method": "Plane-wave PAW DFT in VASP 6.6.1, in a neutral periodic cell of the ideal crystal, of fixed size, with no spin–orbit coupling. The supercells have no spin, though PBEsol tested the guest's main structures for a moment. The learned potentials PET-MAD-S 1.6 and PET-OMat-S 1.0 proposed structures and shaped the optimiser's steps, and give none of the values. r²SCAN relaxed them with quicker settings: a coarse 2×2×2 k-mesh, a smearing of 0.2 eV, a cutoff of 400 eV, and softer PAW datasets, some with fewer semicore shells. Those also gave the guest's force constants, by central differences with the host held still. Its final energies are single points at 500 eV, with the recommended or harder datasets, on a 5×5×4 mesh in the coarse mesh's density (Harris's energy), extrapolated from a smearing of 0.1 eV to none. For those each structure was given any symmetry that it had within 0.1 Å, and stretched to those datasets' lattice, which was relaxed at 800 eV. r²SCAN+rVV10, PBEsol and RPBE gave single points at those structures on the coarse mesh, stretched to each one's own lattice (for r²SCAN+rVV10 only to first order, by the pressure), and take r²SCAN's correction for the mesh and its force constants. Each relaxed its own gases and elements.", "search": "Each potential relaxed the guest from starts all over the crystal and within 2.8 Å of each vacancy, and shook the lowest forms. r²SCAN screened the unlike low ones by single points, and relaxed the likeliest. A lower form can be missed, and the guest meets no other defect or guest. Twenty random cases were searched again, harder and from another seed but with the same potentials. They gave no lower interstitial, and one trap that was 0.04 eV lower. ", "definitions": "A solution energy is that of putting one guest atom in the crystal, in the lowest form found, and is positive where that costs energy. It's static unless it has the zero-point energies, of the guest and the gas alone. At a vacancy the guest may take the empty site or lie beside it, and the removed atom joins the host. A binding energy is that gained when an interstitial guest meets a vacancy that is already there. A solubility is the guests per host atom in equilibrium with 1 bar of each named gas, for an ideal gas and guests that don't meet. Above about −2 it only says how far the guest's activity must fall for the solution to be dilute, and any compound that the guest forms with the host would cap it. Values at a temperature count the guest's own harmonic vibrations and its equivalent places, but not the host's vibrations, expansion, melting or changes of phase, which can be worth a decade or two. A relaxation volume is the defect's swelling of the crystal at a fixed shape: the rise in the cell's pressure times its volume, over the bulk modulus for an even scaling of the perfect crystal. A free crystal's can differ much where the crystal is anisotropic or its atoms shift under pressure, and a small one even in sign. The strain energy is roughly what the even swelling would release, and hasn't been taken off.", "known_errors": "We found no sound measurement for this sort of guest and host, so these values are unchecked. In tests, a still finer mesh moved solution and binding energies by up to 0.07 eV (6%) in eight cases, harder datasets at 600 eV by up to 0.04 eV (1%) in six, and a self-consistent density moved five solution energies by up to 0.03 eV (1%). Seventeen metals' vacancies were within 3% of a second program's. The fine mesh's own correction can be 0.6 eV (20 to 60%), so the other methods, which borrow it, aren't wholly independent. The cell's size wasn't tested. Relaxation volumes come from the coarse mesh, and were up to 12% off for five interstitials, and probably about 20% for copper's vacancy, though one doubtful test gave 50%.", "host": {"name": "Zr", "structure": "hexagonal close-packed", "space_group": "P6_3/mmc (194)", "r²SCAN lattice constants, Å": [3.245, 3.245, 5.156], "r²SCAN bulk modulus, under a uniform stretch with no relaxation, GPa": 96, "supercell": "96 sites, about 13 Å or more from their images"}, "forms": {"as an interstitial": {"solution energy, eV": {"from F₂ gas": {"static": {"r²SCAN": -4.24, "r²SCAN+rVV10": -4.34, "PBEsol": -3.76, "RPBE": -3.3}, "with zero-point energies": {"r²SCAN": -4.22, "r²SCAN+rVV10": -4.32, "PBEsol": -3.74, "RPBE": -3.28}}, "from HF, leaving H₂": {"static": {"r²SCAN": -1.42, "r²SCAN+rVV10": -1.52, "PBEsol": -0.96, "RPBE": -0.61}, "with zero-point energies": {"r²SCAN": -1.48, "r²SCAN+rVV10": -1.59, "PBEsol": -1.02, "RPBE": -0.66}}}, "agreement": "r²SCAN, r²SCAN+rVV10, PBEsol and RPBE put the static solution energy from F₂ gas from -4.34 to -3.30 eV, a spread of 25% of r²SCAN's value.", "log₁₀ of the solubility in this form": {"under F₂": {"100 °C": {"r²SCAN": 52.8, "r²SCAN+rVV10": 54.2, "PBEsol": 46.4, "RPBE": 40.1}, "400 °C": {"r²SCAN": 27.5, "r²SCAN+rVV10": 28.2, "PBEsol": 23.9, "RPBE": 20.4}, "800 °C": {"r²SCAN": 15.8, "r²SCAN+rVV10": 16.2, "PBEsol": 13.5, "RPBE": 11.3}}, "under HF and H₂": {"100 °C": {"r²SCAN": 15.4, "r²SCAN+rVV10": 16.9, "PBEsol": 9.2, "RPBE": 4.4}, "400 °C": {"r²SCAN": 6.6, "r²SCAN+rVV10": 7.4, "PBEsol": 3.1, "RPBE": 0.5}, "800 °C": {"r²SCAN": 2.6, "r²SCAN+rVV10": 3.1, "PBEsol": 0.4, "RPBE": -1.3}}}, "r²SCAN's lowest form": {"form": "The guest lies 2.27 Å from the nearest site, which is one of Zr.", "guest's nearest atoms' distances, Å": {"Zr": [2.36, 2.36, 2.36, 2.36, 2.36, 2.36]}, "guest's Bader charge, e": -0.91, "guest's Bader volume, Å³": 9.4, "quanta of the guest's vibrations, meV": [35, 35, 36], "relaxation volume, Å³": 4.7, "strain energy of the fixed cell, eV": 0.0, "atoms around the guest (x y z from it, Å)": "Zr 0.00 1.94 -1.34; Zr -1.68 -0.97 -1.34; Zr 1.68 -0.97 -1.34; Zr -1.68 0.97 1.34; Zr 1.68 0.97 1.34; Zr 0.00 -1.94 1.34; Zr -3.25 1.88 -1.29; Zr 3.25 1.88 -1.29"}}, "at a vacancy": {"lone vacancy's formation energy, eV": {"r²SCAN": 2.3, "r²SCAN+rVV10": 2.39, "PBEsol": 2.18, "RPBE": 2.04}, "solution energy, with the making of the vacancy, eV": {"from F₂ gas": {"static": {"r²SCAN": -2.5, "r²SCAN+rVV10": -2.5, "PBEsol": -2.14, "RPBE": -1.86}, "with zero-point energies": {"r²SCAN": -2.48, "r²SCAN+rVV10": -2.48, "PBEsol": -2.12, "RPBE": -1.83}}, "from HF, leaving H₂": {"static": {"r²SCAN": 0.32, "r²SCAN+rVV10": 0.32, "PBEsol": 0.66, "RPBE": 0.84}, "with zero-point energies": {"r²SCAN": 0.26, "r²SCAN+rVV10": 0.25, "PBEsol": 0.6, "RPBE": 0.78}}}, "binding energy, eV": {"static": {"r²SCAN": 0.56, "r²SCAN+rVV10": 0.55, "PBEsol": 0.56, "RPBE": 0.6}, "with zero-point energies": {"r²SCAN": 0.56, "r²SCAN+rVV10": 0.55, "PBEsol": 0.56, "RPBE": 0.6}}, "agreement": "r²SCAN, r²SCAN+rVV10, PBEsol and RPBE put the static binding energy from 0.55 to 0.60 eV, a spread of 9% of r²SCAN's value.", "log₁₀ of the vacancies per host atom that would trap half of the guests": {"100 °C": {"r²SCAN": -8.4, "r²SCAN+rVV10": -8.3, "PBEsol": -8.4, "RPBE": -8.9}, "400 °C": {"r²SCAN": -5.0, "r²SCAN+rVV10": -5.0, "PBEsol": -5.0, "RPBE": -5.3}, "800 °C": {"r²SCAN": -3.5, "r²SCAN+rVV10": -3.4, "PBEsol": -3.4, "RPBE": -3.6}}, "log₁₀ of the solubility in this form, with vacancies in equilibrium": {"under F₂": {"100 °C": {"r²SCAN": 30.2, "r²SCAN+rVV10": 30.2, "PBEsol": 25.3, "RPBE": 21.4}, "400 °C": {"r²SCAN": 15.3, "r²SCAN+rVV10": 15.3, "PBEsol": 12.6, "RPBE": 10.4}, "800 °C": {"r²SCAN": 8.4, "r²SCAN+rVV10": 8.4, "PBEsol": 6.7, "RPBE": 5.4}}, "under HF and H₂": {"100 °C": {"r²SCAN": -7.2, "r²SCAN+rVV10": -7.2, "PBEsol": -11.8, "RPBE": -14.3}, "400 °C": {"r²SCAN": -5.6, "r²SCAN+rVV10": -5.6, "PBEsol": -8.2, "RPBE": -9.5}, "800 °C": {"r²SCAN": -4.8, "r²SCAN+rVV10": -4.8, "PBEsol": -6.4, "RPBE": -7.2}}}, "in r²SCAN": {"form": "The guest lies 2.23 Å from the nearest site, which is one of Zr. Site with no atom of its own within 0.7 Å: Zr (2.2 Å from the guest).", "guest's nearest atoms' distances, Å": {"Zr": [2.31, 2.31, 2.34, 2.34, 2.36]}, "guest's Bader charge, e": -0.89, "guest's Bader volume, Å³": 10.9, "quanta of the guest's vibrations, meV": [28, 37, 37], "relaxation volume, Å³": -5.0, "strain energy of the fixed cell, eV": 0.0, "atoms around the guest (x y z from it, Å)": "Zr 0.01 -1.92 -1.28; Zr -1.66 0.97 -1.28; Zr 1.69 -0.91 1.34; Zr 0.05 1.92 1.34; Zr 1.69 0.97 -1.33; Zr -3.24 -1.87 -1.30; Zr 3.28 -1.85 -1.28; Zr 0.03 3.76 -1.28"}}}, "run_times": ["a perfect crystal, relaxed in r²SCAN in VASP, 3 runs (2 atoms): 58 to 210 s each on 32 vCPUs (AMD EPYC, Intel Xeon).", "a perfect crystal, relaxed in PBEsol in VASP, 2 runs (2 atoms): 96 to 105 s each on 32 vCPUs (AMD EPYC).", "a perfect crystal, relaxed in RPBE in VASP, 2 runs (2 atoms): 82 to 94 s each on 32 vCPUs (AMD EPYC).", "a perfect crystal, relaxed in r²SCAN+rVV10 in VASP, 2 runs (2 atoms): 216 to 293 s each on 32 vCPUs (AMD EPYC).", "a reference gas, relaxed in r²SCAN in VASP, with its vibrations, 3 runs (2 atoms): 197 to 355 s each on 16 vCPUs (AMD EPYC, Intel Xeon).", "a reference gas, relaxed in PBEsol in VASP, with its vibrations, 3 runs (2 atoms): 142 to 195 s each on 16 vCPUs (AMD EPYC, Intel Xeon).", "a reference gas, relaxed in RPBE in VASP, with its vibrations, 3 runs (2 atoms): 90 to 153 s each on 16 vCPUs (AMD EPYC).", "a reference gas, relaxed in r²SCAN+rVV10 in VASP, with its vibrations, 3 runs (2 atoms): 550 to 829 s each on 16 vCPUs (AMD EPYC).", "single points in r²SCAN and r²SCAN+rVV10 in VASP, with Bader charges by critic2, and r²SCAN's levels on the fine mesh, 5 runs (95 to 97 atoms): 4,194 to 10,714 s each on 32 vCPUs (AMD EPYC, Intel Xeon).", "a PBEsol single point in VASP, on the coarse mesh, 5 runs (95 to 97 atoms): 972 to 1,679 s each on 16 vCPUs (AMD EPYC).", "a RPBE single point in VASP, on the coarse mesh, 5 runs (95 to 97 atoms): 1,122 to 1,574 s each on 16 vCPUs (AMD EPYC).", "a search for forms and paths with the learned potential PET-MAD-S 1.6, which only proposes structures (97 atoms): 554 s on 8 vCPUs (AMD EPYC).", "a search for forms and paths with the learned potential PET-OMat-S 1.0, which only proposes structures (97 atoms): 214 s on 8 vCPUs (AMD EPYC).", "the choice of the next runs, with any further paths from the learned potential PET-MAD-S 1.6, 3 runs: 2 to 3 s each on 4 vCPUs (AMD EPYC).", "a r²SCAN single point in VASP, to screen a proposed structure, 11 runs (95 to 97 atoms): 1,300 to 2,571 s each on 16 vCPUs (AMD EPYC, Intel Xeon).", "a r²SCAN relaxation in VASP, with the guest's force constants, 3 runs (96 to 97 atoms): 5,544 to 13,462 s each on 32 vCPUs (AMD EPYC, Intel Xeon).", "a r²SCAN search for a saddle in VASP, with the guest's force constants and a descent to its ends (97 atoms): 10,243 s on 32 vCPUs (AMD EPYC).", "PBEsol single points in VASP, with and without spin, 3 runs (96 to 97 atoms): 3,156 to 4,966 s each on 16 vCPUs (AMD EPYC).", "a search for single sites' forms with the learned potential PET-MAD-S 1.6, which only proposes structures (95 atoms): 101 s on 4 vCPUs (AMD EPYC).", "a search for single sites' forms with the learned potential PET-OMat-S 1.0, which only proposes structures (95 atoms): 94 s on 4 vCPUs (AMD EPYC).", "a r²SCAN relaxation in VASP (95 atoms): 2,806 s on 32 vCPUs (Intel Xeon).", "a search for the guest's forms at a vacancy with the learned potential PET-MAD-S 1.6, which only proposes structures (96 atoms): 125 s on 8 vCPUs (Intel Xeon).", "a search for the guest's forms at a vacancy with the learned potential PET-OMat-S 1.0, which only proposes structures (96 atoms): 137 s on 8 vCPUs (AMD EPYC)."]}